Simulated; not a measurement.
{"subject": "Diffusion of Cl along the Σ11 (332)[1-10] symmetric tilt boundary of Cu (fcc)", "series": ["Solutes and the host's own atoms diffusing along the Σ11 (332)[1-10] symmetric tilt boundary of Cu (fcc), in which the moving element changes", "Diffusion of Cl along grain boundaries of Cu (fcc), in which the boundary changes", "Diffusion of Cl along the Σ11 (332)[1-10] symmetric tilt boundary of metals, in which the host changes"], "method": "Plane-wave PAW r²SCAN, at a cutoff of 450 eV, with no spin–orbit coupling, zero-point energy, tunnelling or entropy. The periodic cell has 248 sites and one defect, 10.1 Å from its images. Its size is fixed, as are the atoms at its second boundary, 12.1 Å away. The perfect crystal's cell has 108 sites, and meshes that are about as dense. A learned potential proposed the defect's forms and the hops between them, some of several atoms at once, within about 4.5 Å of the boundary. An optimiser of ours then relaxed on r²SCAN's forces the forms that might be lowest, and the forms and saddles of the lowest routes, aiming at 0.03 eV/Å, on 4 k-points and with a Gaussian smearing of 0.25 eV. Those runs had no spin. It passed by those of the host's hops that the potential, corrected by the case's DFT results, put about 0.3 eV or more under their route's top. Hops in which atoms pass from site to site in a ring round the cell were left out. Each relaxed hop was traced from end to end, in steps that move no atom by more than about 1 Å, so a short one may have no points but its ends and its top. No frequencies were calculated. Each energy is a single point on 21 k-points, with a search for lower electronic states, extrapolated from a smearing of 0.15 eV. There the program solves a few k-points and interpolates to the rest, and the search's trials take a coarser mesh. The other methods are such single points on r²SCAN's deciding structures, on 21 k-points, scaled to their own volume of Cu: PBEsol (390 eV, lengths × 0.9964) and RPBE (390 eV, lengths × 1.0269). Lengths, charges and moments are r²SCAN's. A route is a chain of hops that carries Cl on without end, at least partly along the named direction, and its migration barrier is its highest point over that defect's lowest form. A guest and its vacancy or extra atom travel together, within about half the cell's width, so routes on which they part are left out. Each activation energy counts from the lowest state in its own cell, so where the boundary binds the mover it can have a higher one than the crystal and still carry more. An activation energy adds the cost of forming that defect from the lowest state of Cl in the same cell, with the host's atoms taken from or given to the perfect crystal.", "known_errors": "In random cases without a gap, a second search, twice as hard and on another potential, changed the easiest direction's value by 0.03 eV on average (2% of the mean value), and by over 0.1 eV in 4 of 32, and the other direction's by 0.02 eV on average (1% of the mean value), and by over 0.1 eV in 3 of 32. In tests, mostly of metals' grain boundaries, a new search in a cell of about twice the area changed the easiest direction's value by 0.15 eV on average (8% of the mean value), and by over 0.1 eV in 7 of 12, and the other direction's by 0.13 eV on average (6% of the mean value), and by over 0.1 eV in 3 of 11. One ordered boundary or interface at 0 K isn't a real one, which is more disordered and has many routes.", "lab_check": "This sort missed its lab check, of activation energies in metals. Differences between guests in one metal were off by 0.41 eV, or 148% of their measured size. Differences between metals' self-diffusion were off by 0.50 eV, or 54% of their measured size. Most guests' measurements are of the triple product, which includes segregation, and were compared with the route's top over the guest in the perfect crystal. The median of three of our higher-energy boundaries stood for a polycrystal. Each was taken in its easiest direction, though a real polycrystal needs the harder ones too.", "clean_boundary": {"method": "r²SCAN", "crystal": "fcc", "sigma": 11, "disorientation_deg": 50.48, "energy_J_m2": 0.771, "excess_volume_A": 0.24, "work_of_separation_J_m2": 2.65, "roomiest_hole_radius_A": 2.02, "roomiest_hole_radius_in_the_bulk_A": 1.79, "repeat_in_coincidence_cells": 1, "found_by": "A search of 1,352 trials on interatomic potentials, ranked by the learned PET-MAD, varied the grains' slide, the boundary's number of atoms and its repeat, at the crystal's composition. r²SCAN relaxed the lowest candidates, and this is the lowest of those that ended soundly, or the simplest that ties with it."}, "in_the_perfect_crystal": [{"defect": "Cl on a site", "searched": {"PET-MAD": {"starts": 5, "forms": 1}, "r²SCAN": {"forms": 1}}, "forms": [{"form": "A", "Cl": {"neighbours_A": {"Cu": [2.6, 2.6, 2.6, 2.61, 2.61, 2.61, 2.61, 2.62, 2.62, 2.62, 2.62, 2.62]}, "next_atom_beyond_those_A": 3.58, "Voronoi_volume_A3": 12.6, "from_the_nearest_Cu_site_A": 0.01, "Bader_charge_e": -0.61}, "over_the_lowest_form_eV": {"r²SCAN": 0.0}}], "lowest_form_over_the_lowest_state_of_Cl_here_eV": {"r²SCAN": 0.0, "PBEsol": 0.0, "RPBE": 0.0}}, {"defect": "Cl in place of Cu, with one Cu vacancy", "searched": {"PET-MAD": {"starts": 20, "forms": 5, "paths": 17}, "r²SCAN": {"forms": 2, "paths": 1, "further_tops_looked_at": 3}}, "forms": [{"form": "A", "Cl": {"neighbours_A": {"Cu": [2.33, 2.33, 2.33, 2.33]}, "next_atom_beyond_those_A": 2.82, "Voronoi_volume_A3": 15.1, "from_the_nearest_Cu_site_A": 1.17, "Bader_charge_e": -0.59}, "emptiest_Cu_site_before_it_was_emptied": {"neighbours_A": {"Cu": [2.53, 2.53, 2.53, 2.53, 2.53, 2.53, 2.53, 2.53, 2.53, 2.53, 2.53, 2.53]}, "next_atom_beyond_those_A": 3.58, "Voronoi_volume_A3": 11.4}, "nearest_atom_to_that_site_now_A": 1.36, "Cl_to_that_A": 1.36, "over_the_lowest_form_eV": {"r²SCAN": 0.0}}, {"form": "B", "Cl": {"neighbours_A": {"Cu": [2.58, 2.58, 2.59, 2.59, 2.6, 2.6, 2.61, 2.62, 2.63, 2.63, 2.67, 2.68]}, "next_atom_beyond_those_A": 3.56, "Voronoi_volume_A3": 12.6, "from_the_nearest_Cu_site_A": 0.04, "Bader_charge_e": -0.61}, "emptiest_Cu_site_before_it_was_emptied": {"neighbours_A": {"Cu": [2.53, 2.53, 2.53, 2.53, 2.53, 2.53, 2.53, 2.53, 2.53, 2.53, 2.53, 2.53]}, "next_atom_beyond_those_A": 3.58, "Voronoi_volume_A3": 11.4}, "nearest_atom_to_that_site_now_A": 2.43, "Cl_to_that_A": 4.42, "over_the_lowest_form_eV": {"r²SCAN": 0.86}}], "lowest_form_over_the_lowest_state_of_Cl_here_eV": {"r²SCAN": 0.28, "PBEsol": 0.47, "RPBE": 0.24}, "main_hops": [{"hop": 1, "between_forms": ["A", "B"], "atoms_that_move_A": [["Cu", 2.44], ["Cl", 1.21]], "Cl_at_the_top": {"neighbours_A": {"Cu": [2.37, 2.4, 2.42, 2.52, 2.59, 2.71, 2.75, 2.82, 2.86, 2.86, 2.94]}, "next_atom_beyond_those_A": 3.04, "Voronoi_volume_A3": 13.3, "Bader_charge_e": -0.6}, "top_over_its_two_ends_eV": {"r²SCAN": [1.16, 0.3]}, "top_over_the_lowest_form_eV": {"r²SCAN": 1.16}}], "lowest_route_in_any_direction": {"hops_in_a_repeat": 7, "repeat_A": 2.53, "highest_hop": 1, "migration_barrier_eV": {"r²SCAN": 1.16, "PBEsol": 1.12, "RPBE": 1.01}}}, {"defect": "Cl as an interstitial, or on a site beside an interstitial Cu atom", "not_calculated": "The learned potential put this defect's forms, and any routes that it found, over 1 eV above another's."}], "at_the_boundary": [{"defect": "Cl on a site", "searched": {"PET-MAD": {"starts": 27, "forms": 11}, "r²SCAN": {"forms": 2}}, "forms": [{"form": "A", "Cl": {"height_A": 1.05, "neighbours_A": {"Cu": [2.5, 2.5, 2.52, 2.53, 2.54, 2.66, 2.67, 2.82, 2.99, 2.99]}, "next_atom_beyond_those_A": 3.26, "Voronoi_volume_A3": 14.6, "from_the_nearest_Cu_site_A": 0.57, "Bader_charge_e": -0.6}, "over_the_lowest_form_eV": {"r²SCAN": 0.0}}], "lowest_form_over_the_lowest_state_of_Cl_here_eV": {"r²SCAN": 0.0, "PBEsol": 0.0, "RPBE": 0.0}}, {"defect": "Cl in place of Cu, with one Cu vacancy", "searched": {"PET-MAD": {"starts": 270, "forms": 203, "paths": 174}, "r²SCAN": {"forms": 11, "paths": 6, "further_tops_looked_at": 1}}, "forms": [{"form": "A", "Cl": {"height_A": 0.81, "neighbours_A": {"Cu": [2.29, 2.39, 2.4, 2.4, 2.58]}, "next_atom_beyond_those_A": 3.1, "Voronoi_volume_A3": 15.8, "from_the_nearest_Cu_site_A": 1.29, "Bader_charge_e": -0.6}, "emptiest_Cu_site_before_it_was_emptied": {"height_A": 1.07, "neighbours_A": {"Cu": [2.35, 2.49, 2.49, 2.49, 2.49, 2.53, 2.53, 2.55, 2.65, 2.65, 2.92]}, "next_atom_beyond_those_A": 3.45, "Voronoi_volume_A3": 12.4}, "nearest_atom_to_that_site_now_A": 1.3, "Cl_to_that_A": 1.3, "over_the_lowest_form_eV": {"r²SCAN": 0.0}}, {"form": "B", "Cl": {"height_A": 0.37, "neighbours_A": {"Cu": [2.34, 2.37, 2.38, 2.5]}, "next_atom_beyond_those_A": 2.77, "Voronoi_volume_A3": 16.4, "from_the_nearest_Cu_site_A": 1.14, "Bader_charge_e": -0.59}, "emptiest_Cu_site_before_it_was_emptied": {"height_A": 0.65, "neighbours_A": {"Cu": [2.49, 2.49, 2.51, 2.51, 2.53, 2.53, 2.56, 2.59, 2.59, 2.6, 2.61, 2.61]}, "next_atom_beyond_those_A": 3.6, "Voronoi_volume_A3": 11.8}, "nearest_atom_to_that_site_now_A": 1.59, "Cl_to_that_A": 1.59, "over_the_lowest_form_eV": {"r²SCAN": 0.04}}, {"form": "C", "Cl": {"height_A": 0.07, "neighbours_A": {"Cu": [2.52, 2.54, 2.56, 2.66, 2.7, 2.77, 2.83, 2.86, 3.09, 3.09]}, "next_atom_beyond_those_A": 3.2, "Voronoi_volume_A3": 16.3, "from_the_nearest_Cu_site_A": 1.16, "Bader_charge_e": -0.57}, "emptiest_Cu_site_before_it_was_emptied": {"height_A": 0.59, "neighbours_A": {"Cu": [2.35, 2.4, 2.42, 2.42, 2.46, 2.46, 2.51, 2.51, 2.53, 2.53]}, "next_atom_beyond_those_A": 3.18, "Voronoi_volume_A3": 11.5}, "nearest_atom_to_that_site_now_A": 1.37, "Cl_to_that_A": 1.37, "over_the_lowest_form_eV": {"r²SCAN": 0.04}}, {"form": "D", "Cl": {"height_A": 0.38, "neighbours_A": {"Cu": [2.23, 2.28, 2.33, 2.33, 2.54]}, "next_atom_beyond_those_A": 2.98, "Voronoi_volume_A3": 14.5, "from_the_nearest_Cu_site_A": 1.31, "Bader_charge_e": -0.61}, "emptiest_Cu_site_before_it_was_emptied": {"height_A": 0.59, "neighbours_A": {"Cu": [2.35, 2.4, 2.42, 2.42, 2.46, 2.46, 2.51, 2.51, 2.53, 2.53]}, "next_atom_beyond_those_A": 3.18, "Voronoi_volume_A3": 11.5}, "nearest_atom_to_that_site_now_A": 1.33, "Cl_to_that_A": 1.33, "over_the_lowest_form_eV": {"r²SCAN": 0.08}}, {"form": "E", "Cl": {"height_A": 0.59, "neighbours_A": {"Cu": [2.32, 2.35, 2.35]}, "next_atom_beyond_those_A": 2.62, "Voronoi_volume_A3": 14.1, "from_the_nearest_Cu_site_A": 0.56, "Bader_charge_e": -0.59}, "emptiest_Cu_site_before_it_was_emptied": {"height_A": 0.59, "neighbours_A": {"Cu": [2.35, 2.4, 2.42, 2.42, 2.46, 2.46, 2.51, 2.51, 2.53, 2.53]}, "next_atom_beyond_those_A": 3.18, "Voronoi_volume_A3": 11.5}, "nearest_atom_to_that_site_now_A": 1.57, "Cl_to_that_A": 3.99, "host_atoms_well_off_their_sites": 1, "over_the_lowest_form_eV": {"r²SCAN": 0.54}}, {"form": "F", "Cl": {"height_A": 0.54, "neighbours_A": {"Cu": [2.3, 2.34, 2.37, 2.4, 2.59, 2.62, 2.69]}, "next_atom_beyond_those_A": 2.95, "Voronoi_volume_A3": 14.4, "from_the_nearest_Cu_site_A": 0.69, "Bader_charge_e": -0.61}, "emptiest_Cu_site_before_it_was_emptied": {"height_A": 0.65, "neighbours_A": {"Cu": [2.49, 2.49, 2.51, 2.51, 2.53, 2.53, 2.56, 2.59, 2.59, 2.6, 2.61, 2.61]}, "next_atom_beyond_those_A": 3.6, "Voronoi_volume_A3": 11.8}, "nearest_atom_to_that_site_now_A": 1.82, "Cl_to_that_A": 1.82, "over_the_lowest_form_eV": {"r²SCAN": 0.76}}], "lowest_form_over_the_lowest_state_of_Cl_here_eV": {"r²SCAN": 0.16, "PBEsol": 0.24, "RPBE": 0.11}, "main_hops": [{"hop": 1, "between_forms": ["B", "B"], "atoms_that_move_A": [["Cu", 2.7], ["Cl", 1.46]], "Cl_at_the_top": {"height_A": 0.2, "neighbours_A": {"Cu": [2.19, 2.4, 2.41, 2.64, 2.68, 2.84]}, "next_atom_beyond_those_A": 3.02, "Voronoi_volume_A3": 15.0, "Bader_charge_e": -0.6}, "top_over_its_two_ends_eV": {"r²SCAN": [0.64, 0.64]}, "top_over_the_lowest_form_eV": {"r²SCAN": 0.68}}, {"hop": 2, "between_forms": ["E", "B"], "atoms_that_move_A": [["Cu", 2.35], ["Cu", 0.88]], "Cu_at_the_top": {"height_A": 0.6, "neighbours_A": {"Cu": [2.35, 2.35, 2.38, 2.46, 2.58], "Cl": [2.49]}, "next_atom_beyond_those_A": 2.83, "Voronoi_volume_A3": 13.2, "Bader_charge_e": 0.13}, "top_over_its_two_ends_eV": {"r²SCAN": [0.17, 0.68]}, "top_over_the_lowest_form_eV": {"r²SCAN": 0.72}}, {"hop": 3, "between_forms": ["F", "D"], "atoms_that_move_A": [["Cu", 2.62], ["Cl", 1.3]], "Cl_at_the_top": {"height_A": 0.56, "neighbours_A": {"Cu": [2.27, 2.33, 2.36, 2.49, 2.52, 2.52, 2.65, 2.66, 2.86]}, "next_atom_beyond_those_A": 3.17, "Voronoi_volume_A3": 12.7, "Bader_charge_e": -0.63}, "top_over_its_two_ends_eV": {"r²SCAN": [0.59, 1.27]}, "top_over_the_lowest_form_eV": {"r²SCAN": 1.35}}], "lowest_route_along_[1-10]": {"hops_in_a_repeat": 3, "repeat_A": {"[1-10]": 2.53, "[11-3]": 0.0}, "highest_hop": 2, "migration_barrier_eV": {"r²SCAN": 0.72, "PBEsol": 0.75, "RPBE": 0.63}}, "lowest_route_along_[11-3]": {"hops_in_a_repeat": 16, "repeat_A": {"[1-10]": 0.0, "[11-3]": 11.86}, "highest_hop": 3, "migration_barrier_eV": {"r²SCAN": 1.35, "PBEsol": 1.28, "RPBE": 1.2}}}, {"defect": "Cl as an interstitial, or on a site beside an interstitial Cu atom", "searched": {"PET-MAD": {"starts": 183, "forms": 51, "paths": 199}, "r²SCAN": {"forms": 11, "paths": 8, "further_tops_looked_at": 5}}, "forms": [{"form": "A", "Cl": {"height_A": 1.02, "neighbours_A": {"Cu": [2.44, 2.51, 2.51, 2.53, 2.57, 2.64, 2.75, 2.83, 2.99, 3.05]}, "next_atom_beyond_those_A": 3.28, "Voronoi_volume_A3": 14.8, "from_the_nearest_Cu_site_A": 0.61, "Bader_charge_e": -0.6}, "Cu_atom_farthest_off_a_site": {"height_A": 0.49, "neighbours_A": {"Cu": [2.28, 2.29, 2.31, 2.31, 2.32, 2.33, 2.38, 2.41]}, "next_atom_beyond_those_A": 3.22, "Voronoi_volume_A3": 11.0, "from_the_nearest_Cu_site_A": 1.92}, "Cl_to_that_A": 3.74, "host_atoms_well_off_their_sites": 1, "over_the_lowest_form_eV": {"r²SCAN": 0.0}}, {"form": "B", "Cl": {"height_A": 0.36, "neighbours_A": {"Cu": [2.3, 2.31, 2.31, 2.48, 2.64, 2.72]}, "next_atom_beyond_those_A": 3.02, "Voronoi_volume_A3": 14.3, "from_the_nearest_Cu_site_A": 0.8, "Bader_charge_e": -0.6}, "Cu_atom_farthest_off_a_site": {"height_A": 0.46, "neighbours_A": {"Cu": [2.28, 2.29, 2.31, 2.31, 2.31, 2.35, 2.37, 2.43]}, "next_atom_beyond_those_A": 3.11, "Voronoi_volume_A3": 11.0, "from_the_nearest_Cu_site_A": 1.91}, "Cl_to_that_A": 3.74, "host_atoms_well_off_their_sites": 1, "over_the_lowest_form_eV": {"r²SCAN": 0.01}}, {"form": "C", "Cl": {"height_A": 0.5, "neighbours_A": {"Cu": [2.29, 2.31, 2.31, 2.32, 2.33, 2.34, 2.55, 2.55]}, "next_atom_beyond_those_A": 3.28, "Voronoi_volume_A3": 11.5, "from_the_nearest_Cu_site_A": 1.91, "Bader_charge_e": -0.66}, "over_the_lowest_form_eV": {"r²SCAN": 0.11}}, {"form": "D", "Cl": {"height_A": 0.83, "neighbours_A": {"Cu": [2.29, 2.48, 2.49, 2.49, 2.5, 2.6, 2.61, 2.72, 2.75]}, "next_atom_beyond_those_A": 3.0, "Voronoi_volume_A3": 12.8, "from_the_nearest_Cu_site_A": 0.28, "Bader_charge_e": -0.61}, "Cu_atom_farthest_off_a_site": {"height_A": 0.37, "neighbours_A": {"Cl": [2.29], "Cu": [2.33, 2.33, 2.34, 2.37, 2.37, 2.44, 2.44]}, "next_atom_beyond_those_A": 3.19, "Voronoi_volume_A3": 11.4, "from_the_nearest_Cu_site_A": 1.95}, "Cl_to_that_A": 2.29, "host_atoms_well_off_their_sites": 1, "over_the_lowest_form_eV": {"r²SCAN": 0.58}}, {"form": "E", "Cl": {"height_A": 0.54, "neighbours_A": {"Cu": [2.34, 2.36, 2.36, 2.44, 2.59, 2.62, 2.7, 2.73, 2.78, 2.92]}, "next_atom_beyond_those_A": 2.97, "Voronoi_volume_A3": 12.9, "from_the_nearest_Cu_site_A": 0.36, "Bader_charge_e": -0.6}, "Cu_atom_farthest_off_a_site": {"height_A": 0.5, "neighbours_A": {"Cu": [2.23, 2.24, 2.3, 2.32, 2.35, 2.43, 2.44, 2.81, 2.86], "Cl": [2.73]}, "next_atom_beyond_those_A": 3.42, "Voronoi_volume_A3": 11.1, "from_the_nearest_Cu_site_A": 1.68}, "Cl_to_that_A": 2.73, "host_atoms_well_off_their_sites": 1, "over_the_lowest_form_eV": {"r²SCAN": 0.8}}], "lowest_form_over_the_lowest_state_of_Cl_here_eV": {"r²SCAN": 0.6, "PBEsol": 0.64, "RPBE": 0.55}, "main_hops": [{"hop": 1, "between_forms": ["C", "C"], "atoms_that_move_A": [["Cl", 2.53]], "Cl_at_the_top": {"height_A": 0.31, "neighbours_A": {"Cu": [2.14, 2.17, 2.29, 2.29, 2.5]}, "next_atom_beyond_those_A": 2.82, "Voronoi_volume_A3": 12.5, "Bader_charge_e": -0.62}, "top_over_its_two_ends_eV": {"r²SCAN": [0.26, 0.26]}, "top_over_the_lowest_form_eV": {"r²SCAN": 0.36}}, {"hop": 2, "between_forms": ["E", "D"], "atoms_that_move_A": [["Cu", 2.47], ["Cl", 2.34], ["Cu", 1.9]], "Cl_at_the_top": {"height_A": 0.59, "neighbours_A": {"Cu": [2.34, 2.34, 2.38, 2.4, 2.61, 2.64, 2.64, 2.72]}, "next_atom_beyond_those_A": 2.98, "Voronoi_volume_A3": 13.1, "Bader_charge_e": -0.62}, "top_over_its_two_ends_eV": {"r²SCAN": [0.43, 0.65]}, "top_over_the_lowest_form_eV": {"r²SCAN": 1.23}}], "lowest_route_along_[1-10]": {"hops_in_a_repeat": 1, "repeat_A": {"[1-10]": 2.53, "[11-3]": 0.0}, "highest_hop": 1, "migration_barrier_eV": {"r²SCAN": 0.36, "PBEsol": 0.28, "RPBE": 0.31}}, "lowest_route_along_[11-3]": {"hops_in_a_repeat": 14, "repeat_A": {"[1-10]": 0.0, "[11-3]": 11.86}, "highest_hop": 2, "migration_barrier_eV": {"r²SCAN": 1.23, "PBEsol": 1.24, "RPBE": 1.08}}}], "result": {"in the perfect crystal": {"carried_in_r²SCAN_by": "Cl in place of Cu, with one Cu vacancy", "activation_energy_eV": {"r²SCAN": 1.44, "PBEsol": 1.6, "RPBE": 1.24}}, "along [1-10]": {"carried_in_r²SCAN_by": "Cl in place of Cu, with one Cu vacancy", "activation_energy_eV": {"r²SCAN": 0.87, "PBEsol": 0.92, "RPBE": 0.74}}, "along [11-3]": {"carried_in_r²SCAN_by": "Cl in place of Cu, with one Cu vacancy", "activation_energy_eV": {"r²SCAN": 1.5, "PBEsol": 1.53, "RPBE": 1.31}}, "segregation_energy_eV_negative_if_bound": {"r²SCAN": -0.96, "PBEsol": -0.84, "RPBE": -0.82}, "easiest_top_over_the_lowest_state_in_the_perfect_crystal_eV": {"r²SCAN": -0.09, "PBEsol": 0.08, "RPBE": -0.08}, "easiest_direction_less_the_perfect_crystal_eV": {"r²SCAN": -0.57, "PBEsol": -0.67, "RPBE": -0.51}, "agreement": "The methods agree on the sign. In r²SCAN, PBEsol and RPBE the activation energy is lower along the boundary. They span 0.16 eV, or 24% of the largest.", "with_the_segregation_energy_counted": {"about": "That difference plus the segregation energy is the change in the activation energy of the flux of Cl, while it's dilute and in equilibrium with the perfect crystal. A strongly bound one soon fills its sites, and then gains less.", "easiest_direction_less_the_perfect_crystal_eV": {"r²SCAN": -1.53, "PBEsol": -1.52, "RPBE": -1.33}, "agreement": "The methods agree on the sign. In r²SCAN, PBEsol and RPBE that flux has a lower activation energy along the boundary. They span 0.20 eV, or 13% of the largest."}, "log10_rates": {"about": "The common logarithm of (kT/h) exp(−E/kT), per second, with that activation energy as E. The prefactor is assumed, and entropies and correlation are left out, so it may be off by a few powers of ten.", "at_100_C": {"easiest direction": {"r²SCAN": 1.1, "PBEsol": 0.5, "RPBE": 2.9, "spread": 2.4}, "perfect crystal": {"r²SCAN": -6.6, "PBEsol": -8.7, "RPBE": -3.9, "spread": 4.8}}, "at_400_C": {"easiest direction": {"r²SCAN": 6.6, "PBEsol": 6.3, "RPBE": 7.6, "spread": 1.3}, "perfect crystal": {"r²SCAN": 2.4, "PBEsol": 1.2, "RPBE": 3.9, "spread": 2.7}}}}, "structures": {"of": "Cl in place of Cu, with one Cu vacancy, at the boundary, relaxed in r²SCAN", "cell_A": [[10.1135, 0.0, 0.0], [5.0567, 11.8591, 0.0], [0.0, 0.0, 24.1077]], "boundary_at_z_A": 12.05, "symbols": "Cu Cu Cu Cu Cu Cu Cu Cu Cu Cu Cu Cu Cu Cu Cu Cu Cu Cu Cu Cu Cu Cu Cu Cu Cu Cu Cu Cu Cu Cu Cu Cu Cu Cu Cu Cu Cu Cu Cu Cu Cu Cu Cu Cu Cu Cu Cu Cu Cu Cu Cu Cu Cu Cu Cu Cu Cu Cu Cu Cu Cu Cu Cu Cu Cu Cu Cu Cu Cu Cu Cu Cu Cu Cu Cu Cu Cu Cu Cu Cu Cu Cu Cu Cu Cu Cu Cu Cu Cu Cu Cu Cu Cu Cu Cu Cu Cu Cu Cu Cu Cu Cu Cu Cu Cu Cu Cu Cu Cu Cu Cu Cu Cu Cu Cu Cu Cu Cu Cu Cu Cu Cu Cu Cu Cu Cu Cu Cu Cu Cu Cu Cu Cu Cu Cu Cu Cu Cu Cu Cu Cu Cu Cu Cu Cu Cu Cu Cu Cu Cu Cu Cu Cu Cu Cu Cu Cu Cu Cu Cu Cu Cu Cu Cu Cu Cu Cu Cu Cu Cu Cu Cu Cu Cu Cu Cu Cu Cu Cu Cu Cu Cu Cu Cu Cu Cu Cu Cu Cu Cu Cu Cu Cu Cu Cu Cu Cu Cu Cu Cu Cu Cu Cu Cu Cu Cu Cu Cu Cu Cu Cu Cu Cu Cu Cu Cu Cu Cu Cu Cu Cu Cu Cu Cu Cu Cu Cu Cu Cu Cu Cu Cu Cu Cu Cu Cu Cu Cu Cu Cu Cu Cu Cu Cu Cu Cu Cl", "lowest_form_A": [[1.26, 0.14, 0.59], [0.0, 2.31, 0.65], [1.26, 4.42, 1.07], [0.0, 6.72, 1.41], [1.26, 8.96, 1.5], [1.26, 3.03, 22.61], [0.0, 0.79, 22.69], [1.26, 10.34, 23.04], [0.0, 8.24, 23.46], [1.26, 6.07, 23.52], [3.79, 0.14, 0.59], [2.53, 2.31, 0.65], [3.79, 4.42, 1.07], [2.53, 6.72, 1.41], [3.79, 8.96, 1.5], [3.79, 3.03, 22.61], [2.53, 0.79, 22.69], [3.79, 10.34, 23.04], [2.53, 8.24, 23.46], [3.79, 6.07, 23.52], [6.32, 0.14, 0.59], [5.06, 2.31, 0.65], [6.32, 4.42, 1.07], [5.06, 6.72, 1.41], [6.32, 8.96, 1.5], [6.32, 3.03, 22.61], [5.06, 0.79, 22.69], [6.32, 10.34, 23.04], [5.06, 8.24, 23.46], [6.32, 6.07, 23.52], [8.85, 0.14, 0.59], [7.58, 2.31, 0.65], [8.85, 4.42, 1.07], [7.58, 6.72, 1.41], [8.85, 8.96, 1.5], [8.85, 3.03, 22.61], [7.58, 0.79, 22.69], [8.85, 10.34, 23.04], [7.58, 8.24, 23.46], [8.85, 6.07, 23.52], [0.0, 10.94, 2.36], [1.26, 1.29, 2.7], [-0.0, 3.43, 2.98], [1.26, 5.62, 3.3], [-0.0, 7.85, 3.58], [1.26, 9.91, 4.17], [-0.0, 0.2, 4.62], [1.26, 2.37, 4.93], [0.0, 4.54, 5.21], [1.26, 6.74, 5.51], [0.0, 8.85, 6.0], [1.26, 10.96, 6.54], [0.0, 1.29, 6.86], [1.26, 3.46, 7.16], [0.0, 5.64, 7.43], [1.26, 7.8, 7.84], [-0.0, 9.82, 8.47], [1.25, 0.17, 8.73], [0.01, 2.42, 9.09], [1.26, 4.56, 9.38], [-0.0, 6.79, 9.64], [1.27, 8.72, 10.62], [0.04, 10.95, 10.61], [-0.02, 3.62, 11.44], [1.25, 5.83, 11.46], [1.27, 11.71, 12.64], [-0.01, 9.58, 12.71], [1.25, 7.48, 13.13], [-0.01, 5.2, 13.48], [1.25, 3.04, 13.74], [0.0, 0.96, 14.38], [1.27, 10.59, 14.76], [-0.01, 8.46, 15.04], [1.25, 6.27, 15.38], [-0.02, 4.06, 15.68], [1.26, 1.97, 16.21], [0.0, 11.68, 16.65], [1.26, 9.49, 16.98], [-0.01, 7.32, 17.28], [1.26, 5.13, 17.61], [0.0, 3.0, 18.07], [1.26, 0.89, 18.58], [0.0, 10.56, 18.89], [1.26, 8.37, 19.2], [-0.0, 6.19, 19.51], [1.26, 4.03, 19.92], [-0.0, 1.97, 20.53], [1.26, 11.6, 20.81], [-0.0, 9.4, 21.12], [1.26, 7.26, 21.42], [-0.0, 5.03, 21.74], [2.53, 10.94, 2.36], [3.79, 1.29, 2.7], [2.53, 3.43, 2.98], [3.79, 5.62, 3.3], [2.53, 7.85, 3.58], [3.79, 9.91, 4.17], [2.53, 0.2, 4.61], [3.79, 2.37, 4.93], [2.53, 4.54, 5.22], [3.79, 6.74, 5.52], [2.53, 8.86, 6.01], [3.79, 10.96, 6.54], [2.53, 1.28, 6.85], [3.8, 3.46, 7.16], [2.53, 5.64, 7.44], [3.79, 7.8, 7.83], [2.53, 9.84, 8.49], [3.81, 0.18, 8.73], [2.53, 2.41, 9.05], [3.79, 4.57, 9.38], [2.53, 6.79, 9.65], [3.78, 8.72, 10.62], [2.53, 11.02, 10.64], [2.53, 3.74, 11.52], [3.8, 5.83, 11.46], [3.78, 11.71, 12.64], [2.53, 9.56, 12.72], [3.8, 7.48, 13.13], [2.53, 5.24, 13.5], [3.8, 3.04, 13.74], [2.53, 0.94, 14.4], [3.79, 10.59, 14.76], [2.53, 8.44, 15.05], [3.8, 6.27, 15.38], [2.53, 4.07, 15.7], [3.79, 1.97, 16.22], [2.53, 11.68, 16.66], [3.79, 9.49, 16.98], [2.53, 7.31, 17.28], [3.8, 5.13, 17.61], [2.53, 3.0, 18.08], [3.79, 0.89, 18.58], [2.53, 10.56, 18.89], [3.79, 8.37, 19.2], [2.53, 6.19, 19.51], [3.79, 4.03, 19.92], [2.53, 1.97, 20.53], [3.79, 11.6, 20.81], [2.53, 9.4, 21.12], [3.79, 7.26, 21.42], [2.53, 5.02, 21.75], [5.06, 10.94, 2.36], [6.32, 1.29, 2.7], [5.06, 3.43, 2.98], [6.32, 5.62, 3.29], [5.05, 7.85, 3.58], [6.32, 9.9, 4.16], [5.06, 0.2, 4.62], [6.32, 2.37, 4.93], [5.05, 4.54, 5.22], [6.32, 6.73, 5.51], [5.05, 8.85, 6.0], [6.32, 10.95, 6.5], [5.05, 1.29, 6.86], [6.32, 3.46, 7.14], [5.05, 5.64, 7.44], [6.32, 7.78, 7.82], [5.06, 9.82, 8.47], [6.31, 0.23, 8.77], [5.05, 2.42, 9.09], [6.31, 4.56, 9.38], [5.06, 6.8, 9.64], [6.31, 8.7, 10.62], [5.01, 10.95, 10.61], [6.3, 1.49, 10.99], [5.07, 3.62, 11.44], [6.33, 5.81, 11.45], [6.27, 11.79, 12.53], [5.07, 9.58, 12.71], [6.32, 7.47, 13.12], [5.06, 5.2, 13.48], [6.32, 2.95, 13.58], [5.05, 0.96, 14.38], [6.32, 10.63, 14.7], [5.06, 8.46, 15.04], [6.32, 6.27, 15.36], [5.08, 4.06, 15.68], [6.32, 1.97, 16.22], [5.06, 11.68, 16.65], [6.32, 9.51, 16.95], [5.06, 7.32, 17.28], [6.33, 5.13, 17.59], [5.06, 3.0, 18.07], [6.32, 0.89, 18.58], [5.06, 10.56, 18.89], [6.32, 8.38, 19.18], [5.06, 6.19, 19.51], [6.32, 4.03, 19.92], [5.06, 1.97, 20.53], [6.32, 11.6, 20.8], [5.06, 9.4, 21.12], [6.32, 7.26, 21.42], [5.06, 5.03, 21.75], [7.58, 10.94, 2.36], [8.85, 1.29, 2.7], [7.58, 3.43, 2.98], [8.85, 5.62, 3.29], [7.58, 7.85, 3.58], [8.85, 9.9, 4.16], [7.58, 0.19, 4.62], [8.85, 2.37, 4.92], [7.58, 4.55, 5.2], [8.85, 6.73, 5.51], [7.58, 8.85, 5.99], [8.85, 10.95, 6.5], [7.58, 1.29, 6.85], [8.85, 3.46, 7.14], [7.58, 5.63, 7.44], [8.85, 7.78, 7.82], [7.58, 9.82, 8.42], [8.85, 0.23, 8.77], [7.58, 2.42, 9.08], [8.85, 4.56, 9.38], [7.58, 6.78, 9.64], [8.86, 8.7, 10.62], [7.58, 10.84, 10.57], [8.88, 1.49, 10.99], [7.58, 3.59, 11.43], [8.84, 5.81, 11.45], [8.9, 11.78, 12.53], [7.58, 9.6, 12.71], [8.85, 7.47, 13.12], [7.58, 5.18, 13.47], [8.85, 2.95, 13.58], [7.58, 0.94, 14.4], [8.85, 10.63, 14.7], [7.58, 8.47, 15.03], [8.84, 6.27, 15.36], [7.58, 4.03, 15.65], [8.85, 1.97, 16.22], [7.59, 11.68, 16.65], [8.85, 9.51, 16.95], [7.58, 7.32, 17.27], [8.84, 5.13, 17.59], [7.58, 3.0, 18.07], [8.85, 0.89, 18.58], [7.59, 10.56, 18.89], [8.85, 8.38, 19.18], [7.58, 6.2, 19.5], [8.85, 4.03, 19.92], [7.58, 1.98, 20.53], [8.85, 11.6, 20.8], [7.58, 9.4, 21.12], [8.85, 7.26, 21.42], [7.58, 5.03, 21.74], [2.54, 1.47, 11.24]], "top_of_the_easiest_route_A": [[1.26, 0.14, 0.59], [0.0, 2.31, 0.65], [1.26, 4.42, 1.07], [0.0, 6.72, 1.41], [1.26, 8.96, 1.5], [1.26, 3.03, 22.61], [0.0, 0.79, 22.69], [1.26, 10.34, 23.04], [0.0, 8.24, 23.46], [1.26, 6.07, 23.52], [3.79, 0.14, 0.59], [2.53, 2.31, 0.65], [3.79, 4.42, 1.07], [2.53, 6.72, 1.41], [3.79, 8.96, 1.5], [3.79, 3.03, 22.61], [2.53, 0.79, 22.69], [3.79, 10.34, 23.04], [2.53, 8.24, 23.46], [3.79, 6.07, 23.52], [6.32, 0.14, 0.59], [5.06, 2.31, 0.65], [6.32, 4.42, 1.07], [5.06, 6.72, 1.41], [6.32, 8.96, 1.5], [6.32, 3.03, 22.61], [5.06, 0.79, 22.69], [6.32, 10.34, 23.04], [5.06, 8.24, 23.46], [6.32, 6.07, 23.52], [8.85, 0.14, 0.59], [7.58, 2.31, 0.65], [8.85, 4.42, 1.07], [7.58, 6.72, 1.41], [8.85, 8.96, 1.5], [8.85, 3.03, 22.61], [7.58, 0.79, 22.69], [8.85, 10.34, 23.04], [7.58, 8.24, 23.46], [8.85, 6.07, 23.52], [-0.0, 10.94, 2.36], [1.26, 1.31, 2.69], [-0.01, 3.45, 2.98], [1.26, 5.65, 3.3], [-0.01, 7.87, 3.58], [1.25, 9.92, 4.19], [-0.01, 0.22, 4.6], [1.25, 2.4, 4.92], [-0.02, 4.58, 5.21], [1.24, 6.77, 5.54], [-0.01, 8.87, 6.04], [1.25, 11.01, 6.51], [-0.02, 1.32, 6.84], [1.22, 3.51, 7.13], [-0.06, 5.71, 7.43], [1.25, 7.82, 7.92], [-0.02, 9.91, 8.43], [1.24, 0.24, 8.75], [-0.07, 2.44, 9.05], [1.13, 4.63, 9.31], [0.02, 6.8, 9.77], [1.26, 8.87, 10.42], [-0.0, 11.05, 10.6], [-0.18, 3.6, 11.36], [1.29, 11.66, 12.61], [0.07, 9.44, 12.65], [1.36, 7.08, 12.23], [0.12, 5.17, 13.38], [1.31, 3.02, 13.82], [0.02, 0.88, 14.39], [1.3, 10.54, 14.73], [0.06, 8.39, 14.97], [1.29, 6.24, 15.34], [0.01, 4.04, 15.66], [1.29, 1.94, 16.21], [0.03, 11.65, 16.64], [1.29, 9.46, 16.95], [0.03, 7.29, 17.25], [1.28, 5.11, 17.6], [0.02, 2.98, 18.07], [1.28, 0.86, 18.57], [0.02, 10.53, 18.88], [1.28, 8.35, 19.18], [0.01, 6.18, 19.5], [1.27, 4.01, 19.92], [0.01, 1.96, 20.52], [1.27, 11.59, 20.8], [0.01, 9.39, 21.12], [1.27, 7.25, 21.42], [0.0, 5.02, 21.74], [2.52, 10.94, 2.36], [3.78, 1.31, 2.7], [2.52, 3.45, 2.99], [3.78, 5.65, 3.3], [2.51, 7.87, 3.59], [3.78, 9.92, 4.19], [2.51, 0.22, 4.61], [3.77, 2.4, 4.93], [2.51, 4.58, 5.23], [3.76, 6.77, 5.54], [2.51, 8.87, 6.05], [3.78, 11.0, 6.51], [2.5, 1.33, 6.84], [3.76, 3.52, 7.15], [2.49, 5.69, 7.47], [3.74, 7.81, 7.93], [2.51, 9.91, 8.43], [3.75, 0.27, 8.74], [2.46, 2.48, 9.04], [3.71, 4.61, 9.43], [2.45, 6.72, 9.83], [3.77, 8.73, 10.56], [2.52, 11.04, 10.61], [3.79, 1.45, 10.94], [2.13, 4.42, 11.45], [3.94, 5.92, 11.53], [3.8, 11.63, 12.62], [2.51, 9.45, 12.67], [3.82, 7.48, 13.21], [2.64, 5.26, 13.58], [3.85, 2.99, 13.74], [2.57, 0.86, 14.4], [3.81, 10.52, 14.74], [2.53, 8.4, 15.02], [3.86, 6.26, 15.43], [2.57, 4.05, 15.72], [3.82, 1.94, 16.21], [2.56, 11.64, 16.64], [3.82, 9.46, 16.97], [2.55, 7.29, 17.28], [3.82, 5.1, 17.63], [2.55, 2.97, 18.08], [3.81, 0.86, 18.57], [2.55, 10.53, 18.88], [3.81, 8.35, 19.19], [2.54, 6.18, 19.52], [3.8, 4.01, 19.93], [2.54, 1.95, 20.52], [3.8, 11.59, 20.8], [2.53, 9.39, 21.12], [3.8, 7.25, 21.42], [2.53, 5.02, 21.75], [5.05, 10.94, 2.37], [6.31, 1.3, 2.69], [5.05, 3.45, 2.99], [6.31, 5.64, 3.3], [5.04, 7.87, 3.58], [6.3, 9.92, 4.19], [5.04, 0.22, 4.6], [6.31, 2.4, 4.91], [5.03, 4.58, 5.22], [6.29, 6.77, 5.52], [5.02, 8.87, 6.04], [6.3, 10.98, 6.51], [5.04, 1.33, 6.84], [6.29, 3.5, 7.14], [5.01, 5.68, 7.45], [6.3, 7.83, 7.86], [5.03, 9.87, 8.45], [6.3, 0.27, 8.74], [5.0, 2.48, 9.07], [6.25, 4.59, 9.37], [5.07, 6.81, 9.67], [6.32, 8.78, 10.55], [5.02, 10.97, 10.6], [6.22, 1.52, 11.01], [4.94, 3.63, 11.46], [6.37, 5.77, 11.47], [6.33, 11.67, 12.56], [5.08, 9.52, 12.69], [6.35, 7.43, 13.14], [5.14, 5.17, 13.52], [6.34, 2.92, 13.6], [5.08, 0.9, 14.37], [6.36, 10.56, 14.71], [5.11, 8.42, 15.06], [6.38, 6.23, 15.38], [5.1, 4.03, 15.71], [6.35, 1.93, 16.21], [5.08, 11.63, 16.65], [6.36, 9.47, 16.96], [5.1, 7.3, 17.3], [6.34, 5.1, 17.61], [5.08, 2.97, 18.08], [6.34, 0.86, 18.57], [5.08, 10.53, 18.89], [6.34, 8.36, 19.2], [5.07, 6.18, 19.52], [6.33, 4.01, 19.92], [5.07, 1.95, 20.53], [6.33, 11.59, 20.8], [5.06, 9.39, 21.12], [6.33, 7.25, 21.42], [5.06, 5.02, 21.75], [7.58, 10.94, 2.37], [8.84, 1.3, 2.69], [7.58, 3.45, 2.98], [8.84, 5.64, 3.3], [7.57, 7.87, 3.58], [8.84, 9.92, 4.18], [7.57, 0.22, 4.6], [8.84, 2.4, 4.92], [7.56, 4.58, 5.21], [8.82, 6.78, 5.52], [7.57, 8.87, 6.03], [8.83, 11.0, 6.51], [7.56, 1.33, 6.84], [8.81, 3.51, 7.12], [7.54, 5.68, 7.44], [8.85, 7.83, 7.89], [7.56, 9.88, 8.44], [8.84, 0.25, 8.74], [7.53, 2.46, 9.07], [8.77, 4.6, 9.35], [7.59, 6.81, 9.68], [8.86, 8.76, 10.56], [7.6, 10.95, 10.6], [8.71, 1.44, 10.96], [7.5, 3.58, 11.43], [8.87, 5.75, 11.46], [8.9, 11.62, 12.62], [7.62, 9.51, 12.69], [8.92, 7.41, 13.1], [7.65, 5.15, 13.49], [8.86, 2.94, 13.63], [7.61, 0.91, 14.37], [8.9, 10.53, 14.73], [7.64, 8.41, 15.03], [8.9, 6.22, 15.33], [7.6, 4.01, 15.67], [8.88, 1.94, 16.2], [7.62, 11.63, 16.66], [8.89, 9.46, 16.96], [7.62, 7.29, 17.27], [8.87, 5.1, 17.58], [7.6, 2.97, 18.07], [8.87, 0.86, 18.57], [7.61, 10.53, 18.89], [8.87, 8.35, 19.18], [7.6, 6.18, 19.51], [8.86, 4.01, 19.92], [7.6, 1.96, 20.52], [8.86, 11.59, 20.8], [7.6, 9.39, 21.12], [8.86, 7.25, 21.42], [7.59, 5.02, 21.74], [1.58, 2.0, 11.63]]}, "run_times": ["search for forms and paths on the learned potential PET-MAD, 23 runs (107 to 249 atoms): 2 to 2,142 s each on 8 vCPUs (AMD EPYC, AMD EPYC 9755, Intel Xeon).", "search for forms and paths on the learned potential PET-MAD, 3 runs (247 to 249 atoms): 92 to 5,480 s each on 16 vCPUs (AMD EPYC, AMD EPYC 9755, Intel Xeon).", "force constants on the learned potential PET-MAD, from which DFT's optimiser starts, 18 runs (247 to 249 atoms): 107 to 683 s each on 8 vCPUs (AMD EPYC, AMD EPYC 9755, Intel Xeon).", "r²SCAN relaxations of forms, paths and saddles in the DFT code, 22 runs (247 to 249 atoms): 11 to 160 s each on one H100.", "r²SCAN single point, with a search for lower electronic states, in the DFT code, 21 runs (107 to 249 atoms): 32 to 86 s each on one H100.", "PBEsol stresses of the perfect crystal, for its lattice, in the DFT code (1 atoms): 4 s on 16 vCPUs (AMD EPYC).", "PBEsol single point, with a search for lower electronic states, in the DFT code, 10 runs (247 to 249 atoms): 40 to 49 s each on one H100.", "RPBE stresses of the perfect crystal, for its lattice, in the DFT code (1 atoms): 5 s on 16 vCPUs (AMD EPYC).", "RPBE single point, with a search for lower electronic states, in the DFT code, 10 runs (247 to 249 atoms): 43 to 50 s each on one H100.", "r²SCAN single point, with a search for lower electronic states, in the DFT code (248 atoms): 76 s on one H200.", "PBEsol single point, with a search for lower electronic states, in the DFT code (248 atoms): 687 s on 32 vCPUs (AMD EPYC).", "RPBE single point, with a search for lower electronic states, in the DFT code (248 atoms): 1,113 s on 32 vCPUs (AMD EPYC 9755).", "r²SCAN relaxations of forms, paths and saddles in the DFT code, 5 runs (107 to 108 atoms): 131 to 845 s each on 8 vCPUs (AMD EPYC, Intel Xeon).", "PBEsol single point, with a search for lower electronic states, in the DFT code, 4 runs (107 to 108 atoms): 364 to 733 s each on 8 vCPUs (AMD EPYC, Intel Xeon).", "RPBE single point, with a search for lower electronic states, in the DFT code, 4 runs (107 to 108 atoms): 389 to 1,819 s each on 8 vCPUs (AMD EPYC, AMD EPYC 9755, Intel Xeon).", "r²SCAN single point, with a search for lower electronic states, in the DFT code (108 atoms): 371 s on 16 vCPUs (AMD EPYC)."]}